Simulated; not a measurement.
{"material": "R-3c Zr₃O(0001) on C2/c Ta₂O₅(100)", "family": "metals on semiconductors and insulators", "design": {"substrate": "Ta2O5", "film": "Zr3O", "fit": 1}, "method": "One abrupt interface between two stoichiometric slabs in vacuum, at 0 K, with the film strained to the substrate. Indices are on the axes of each space group's standard setting. Each crystal was relaxed beforehand in r²SCAN+rVV10 in VASP. The learned potential PET-MAD ranked its faces and endings, and with D3 chose the arrangement, and but for magnetic metals and some other magnets set the film's thinning and inner displacements and each slab's far face, which DFT holds as they are. r²SCAN+rVV10 in our DFT code (PAW, 480 eV, dipole correction) relaxed up to 6 Å on each side of the interface, and the same atoms of each slab alone, for up to three pairs of endings. The values are those of the pair with the highest work of separation less the cost of its two cuts, which is the potential's less what the bare slabs gain in DFT. Band edges are those of the unstrained bulk crystals in HSE06, plus any spin–orbit shift from r²SCAN in VASP, lined up by the atoms' potentials in each slab's middle, and followed to the interface along any field there.", "check_against_measurements": {"summary": "The barriers were compared with published measurements on 249 pairs, whatever face was measured and with a pair's two barriers related by its measured gap, and were 0.45 eV off for electrons and 0.53 for holes (root mean square), with the largest misses on wide gaps. Their differences between two substrates under one metal beat predicting none, though for electrons only narrowly without the gaps of over 5 eV, but those between two metals on one substrate didn't: they were 0.44 eV off against 0.38, though 70% of those measured at 0.2 eV or more had the right sign. The works were compared with those of 62 pairs, mostly from liquid drops on ceramics or glass and then raised by 28% (the median by which the solid metals' calculated surface energies exceed their liquids' measured surface tensions), and were 0.76 J/m² too high on average, most of all on nitrides, SiC and diamond, and their differences were worse than predicting none (1.04 against 0.54 J/m²). The dipole is unchecked. Where two metals' barriers were calculated to differ by 0.65 eV or more, the measured difference was typically a third of that, so a ranking of metals is the calculation's, and may not hold in real contacts. The 25 electron barriers that were calculated at 0.6 eV or less, with 1.5 eV or more for holes, were 0.5 eV too low on average. About a fifth of the library was added after this comparison: most of its magnets, ordered alloys and semimetals, every crystal of over 24 atoms, and those with Pr, Nd or a noble gas. Eleven electron barriers with those metals, seven of them Cr's, were then 0.77 eV off, or 0.43 without Cr on BN, which was 2.2 eV too low. Three more were stopped unfinished.", "properties": {"electron barrier": {"bar": "missed, with an error in a change of substrate of 0.63 eV, against a bar of 0.40 and 1.31 for predicting no change", "least_change_taken_as_resolved": "0.65 eV"}, "hole barrier": {"bar": "missed, with an error in a change of substrate of 0.80 eV, against a bar of 0.40 and 1.71 for predicting no change", "least_change_taken_as_resolved": "0.8 eV"}}, "failed": {"a barrier's change between two metals on one substrate": "an error of 0.44 eV, against a bar of 0.40 and 0.38 for predicting no change", "work of separation": "an error in a change of 1.04 J/m², against a bar of 0.45 and 0.54 for predicting no change"}}, "known_limit": "Against measurements of liquid metals on crystals with a gap, this method's works of separation did worse than predicting no change. They are those of ideal, clean faces, and can be many times the measured ones, above all on diamond, SiC and nitrides. Our DFT code often warns that a k-mesh, which is shifted off Γ, lacks the crystal's symmetry. For 107 bulk crystals with that warning, the HSE06 gaps were within 0.1 eV of VASP's. Its effect on the slabs is untested.", "warnings": ["This is the B form of Ta₂O₅, which is made under pressure, and not the form of usual films.", "Nothing tests how far the two crystals would react in time, or whether this interface could be grown. Other faces, endings or oxygen contents can give very different values."], "caution": "Some of these results are doubtful; see the notes after them.", "substrate": {"formula": "Ta2O5", "space_group": "C2/c", "lattice_lengths_A": [12.798, 4.838, 5.511], "face": "(100)", "cells_in_the_ending": 1, "outer_planes_before_relaxing": "O₂, Ta₂ at 0.8 Å, O₂ at 1.2 Å, O₂ at 2.5 Å", "on_the_relaxed_bare_face": "each element's outermost atom lies at a depth of 0.0 Å for O and 0.8 Å for Ta", "hse06_gap_eV": 4.69, "r2scan_rvv10_gap_without_spin_orbit_coupling_eV": 3.68, "spin_orbit_coupling_included": true, "bare_ionisation_energy_eV": 8.87, "bare_electron_affinity_eV": 4.18}, "film": {"formula": "Zr3O", "space_group": "R-3c", "lattice_lengths_A": [5.644, 5.644, 15.541], "face": "(0001)", "cells_in_the_ending": 1, "outer_planes_before_relaxing": "Zr₃, O at 1.3 Å, Zr₃ at 2.6 Å", "on_the_relaxed_bare_face": "each element's outermost atom lies at a depth of 0.0 Å for Zr and 1.3 Å for O", "note": "The lattice lengths are the unstrained crystal's, and the bare levels the strained film's.", "bare_work_function_eV": 4.41}, "fit": "2 cells of Zr₃O(0001) on 2 of Ta₂O₅(100), with [1-210] along [001], in 53.3 Å² and 124 atoms; the film is strained by −1.0% and −2.4% in the plane and +1.4% along its normal", "values": {"electron_barrier_eV": 0.16, "hole_barrier_eV": 4.52, "work_of_separation_J_per_m2": 3.1, "shortest_distance_across_A": 2.09, "interface_dipole_eV": 0.07}, "standard_errors": {"electron_barrier_eV": 0.2, "hole_barrier_eV": 0.2, "interface_dipole_eV": 0.2}, "definitions": {"electron_barrier_eV": "The substrate's conduction edge less the Fermi level.", "hole_barrier_eV": "The Fermi level less the substrate's valence edge.", "work_of_separation_J_per_m2": "The energy to part the interface into two relaxed slabs, with the film still strained.", "shortest_distance_across_A": "The shortest distance between an atom of the substrate and one of the film.", "interface_dipole_eV": "How far joining raises the film's levels against the substrate's, from where a common vacuum level puts them.", "standard_errors": "Rough allowances for tied endings, a field in a slab, charge in r²SCAN's bands or a semimetal's gap on the k-mesh. They aren't statistical, and leave out the method's own error."}, "search": ["the learned potential PET-MAD, with D3's dispersion, relaxed 32 placings of 2 pairs of endings, and has a work of separation of 3.27 J/m² for this one", "Ta₂O₅ ends, before relaxing and in one cell of its face, in O₂, Ta₂ at 0.8 Å, O₂ at 1.2 Å, O₂ at 2.5 Å", "Zr₃O ends, before relaxing and in one cell of its face, in Zr₃, O at 1.3 Å, Zr₃ at 2.6 Å"], "other_endings": ["in the same DFT with Zr₃O ending in O, Zr₃ at 1.3 Å, O at 2.6 Å, which ranks 0.99 J/m² behind: electron barrier 0.70 eV, hole barrier 3.98 eV, dipole −0.88 eV and work of separation 2.13 J/m², with a bare work function of 4.00 eV for Zr₃O and O–Ta nearest across (its joined cell's furthest atom, of O, moved 0.38 Å)"], "bonding": "shortest distance across 2.09 Å (Zr–O, the film's atom first); contacts within 1.17 times their covalent radii and 0.7 Å of both atoms' shortest: Zr–O 28.1 per nm² at 2.09–2.62 Å, Zr–Ta 1.9 per nm² at 2.91 Å", "structure": {"cell_A": [[0.0, 5.511, 0.0], [-9.676, 0.0, 0.0], [0.0, 0.0, 43.2]], "symbols": "O O Ta Ta O O O O O O Ta Ta O O O O Ta Ta O O O O O O Ta Ta O O O O Ta Ta O O O O O O Ta Ta O O O O Ta Ta O O O O O O Ta Ta O O O O Ta Ta O O O O O O Ta Ta O O O O Ta Ta O O O O O O Ta Ta O O O Zr Zr Zr O Zr Zr Zr O Zr Zr Zr O Zr Zr Zr O Zr Zr Zr O Zr Zr Zr O Zr Zr Zr O Zr Zr Zr O Zr Zr Zr O Zr Zr Zr", "substrate_atoms": 84, "positions_from_the_learned_potential_A": [[-4.7, 5.14, 6.55], [-0.15, 2.39, 6.55], [-3.76, 3.65, 7.36], [-1.08, 0.89, 7.36], [-2.57, 2.12, 7.37], [-2.28, 4.88, 7.36], [-0.5, 0.99, 9.15], [-4.35, 3.74, 9.16], [-2.14, 2.86, 10.49], [-2.7, 0.11, 10.49], [-1.19, 1.34, 10.89], [-3.64, 4.09, 10.89], [-0.35, 5.05, 11.7], [-4.49, 2.29, 11.7], [-2.07, 1.22, 12.81], [-2.77, 3.98, 12.81], [-1.23, 4.94, 13.62], [-3.61, 2.19, 13.62], [-0.27, 3.41, 14.01], [-4.56, 0.66, 14.01], [-2.88, 2.55, 15.35], [-1.96, 5.3, 15.35], [-4.56, 4.44, 16.7], [-0.27, 1.68, 16.7], [-3.61, 2.91, 17.08], [-1.23, 0.15, 17.08], [-2.77, 1.12, 17.9], [-2.07, 3.88, 17.9], [-4.59, 2.72, 18.99], [-0.24, 5.44, 18.99], [-3.66, 1.01, 19.81], [-1.17, 3.78, 19.8], [-2.34, 5.33, 20.5], [-2.55, 2.61, 20.5], [-0.22, 3.94, 21.48], [-4.66, 1.23, 21.43], [-2.3, 1.51, 22.85], [-2.56, 4.29, 22.97], [-1.14, 0.04, 22.58], [-3.65, 2.81, 22.45], [-0.22, 3.37, 24.03], [-4.71, 0.24, 23.91], [-9.54, 5.14, 6.55], [-4.99, 2.39, 6.55], [-8.6, 3.65, 7.36], [-5.92, 0.89, 7.36], [-7.41, 2.12, 7.37], [-7.12, 4.88, 7.36], [-5.33, 0.99, 9.15], [-9.18, 3.74, 9.16], [-6.98, 2.86, 10.49], [-7.54, 0.11, 10.49], [-6.03, 1.34, 10.89], [-8.48, 4.09, 10.89], [-5.19, 5.05, 11.7], [-9.33, 2.29, 11.7], [-6.91, 1.22, 12.81], [-7.6, 3.98, 12.81], [-6.07, 4.94, 13.62], [-8.44, 2.19, 13.62], [-5.11, 3.41, 14.01], [-9.4, 0.66, 14.01], [-7.72, 2.55, 15.35], [-6.8, 5.3, 15.35], [-9.4, 4.44, 16.7], [-5.11, 1.68, 16.7], [-8.44, 2.91, 17.08], [-6.07, 0.15, 17.08], [-7.6, 1.12, 17.9], [-6.91, 3.88, 17.9], [-9.44, 2.71, 18.99], [-5.08, 5.48, 18.99], [-8.45, 1.01, 19.76], [-6.03, 3.76, 19.76], [-7.19, 5.28, 20.51], [-7.26, 2.48, 20.34], [-5.04, 4.0, 21.45], [-9.55, 1.27, 21.32], [-7.01, 1.52, 22.79], [-7.57, 4.11, 22.8], [-6.11, 5.39, 22.57], [-8.67, 2.55, 22.71], [-4.94, 2.72, 23.93], [-9.23, 0.6, 23.62], [-8.34, 2.47, 36.65], [-8.31, 4.25, 35.6], [-0.23, 1.58, 35.63], [-6.79, 1.55, 35.64], [-6.71, 5.22, 34.33], [-5.14, 0.66, 33.07], [-8.31, 0.61, 33.06], [-6.66, 3.42, 33.04], [-0.24, 5.23, 31.76], [-0.21, 1.53, 30.43], [-6.69, 1.58, 30.45], [-8.35, 4.28, 30.46], [-8.31, 2.47, 29.15], [-6.78, 3.43, 27.81], [-0.23, 3.42, 27.87], [-8.22, 0.67, 27.78], [-6.65, 5.3, 26.52], [-6.48, 1.54, 25.03], [-8.15, 4.43, 24.98], [-5.07, 4.24, 25.37], [-3.5, 5.22, 36.65], [-3.47, 1.5, 35.6], [-5.07, 4.33, 35.63], [-1.95, 4.31, 35.64], [-1.87, 2.47, 34.33], [-0.3, 3.42, 33.07], [-3.47, 3.36, 33.06], [-1.82, 0.67, 33.04], [-5.08, 2.47, 31.76], [-5.05, 4.28, 30.43], [-1.86, 4.33, 30.45], [-3.51, 1.52, 30.46], [-3.48, 5.21, 29.14], [-1.91, 0.64, 27.85], [-5.06, 0.66, 27.85], [-3.41, 3.38, 27.8], [-1.82, 2.42, 26.58], [-1.84, 4.18, 25.18], [-3.31, 1.46, 25.02], [-0.15, 1.57, 25.39]], "relaxed_positions_A": [[-4.7, 5.14, 6.55], [-0.15, 2.39, 6.55], [-3.76, 3.65, 7.36], [-1.08, 0.89, 7.36], [-2.57, 2.12, 7.37], [-2.28, 4.88, 7.36], [-0.5, 0.99, 9.15], [-4.35, 3.74, 9.16], [-2.14, 2.86, 10.49], [-2.7, 0.11, 10.49], [-1.19, 1.34, 10.89], [-3.64, 4.09, 10.89], [-0.35, 5.05, 11.7], [-4.49, 2.29, 11.7], [-2.07, 1.22, 12.81], [-2.77, 3.98, 12.81], [-1.23, 4.94, 13.62], [-3.61, 2.19, 13.62], [-0.27, 3.41, 14.01], [-4.56, 0.66, 14.01], [-2.88, 2.55, 15.35], [-1.96, 5.3, 15.35], [-4.56, 4.44, 16.7], [-0.27, 1.68, 16.7], [-3.61, 2.91, 17.08], [-1.23, 0.15, 17.08], [-2.77, 1.12, 17.9], [-2.07, 3.88, 17.9], [-4.58, 2.75, 19.0], [-0.25, 5.49, 18.97], [-3.67, 1.07, 19.82], [-1.17, 3.82, 19.78], [-2.37, 5.33, 20.46], [-2.48, 2.6, 20.48], [-0.2, 4.03, 21.46], [-4.64, 1.23, 21.47], [-2.29, 1.5, 22.85], [-2.49, 4.3, 22.98], [-1.1, 0.08, 22.54], [-3.62, 2.84, 22.5], [-0.12, 3.23, 24.02], [-4.71, 0.23, 23.96], [-9.54, 5.14, 6.55], [-4.99, 2.39, 6.55], [-8.6, 3.65, 7.36], [-5.92, 0.89, 7.36], [-7.41, 2.12, 7.37], [-7.12, 4.88, 7.36], [-5.33, 0.99, 9.15], [-9.18, 3.74, 9.16], [-6.98, 2.86, 10.49], [-7.54, 0.11, 10.49], [-6.03, 1.34, 10.89], [-8.48, 4.09, 10.89], [-5.19, 5.05, 11.7], [-9.33, 2.29, 11.7], [-6.91, 1.22, 12.81], [-7.6, 3.98, 12.81], [-6.07, 4.94, 13.62], [-8.44, 2.19, 13.62], [-5.11, 3.41, 14.01], [-9.4, 0.66, 14.01], [-7.72, 2.55, 15.35], [-6.8, 5.3, 15.35], [-9.4, 4.44, 16.7], [-5.11, 1.68, 16.7], [-8.44, 2.91, 17.08], [-6.07, 0.15, 17.08], [-7.6, 1.12, 17.9], [-6.91, 3.88, 17.9], [-9.42, 2.76, 18.96], [-5.12, 5.53, 19.0], [-8.46, 1.06, 19.74], [-6.04, 3.82, 19.78], [-7.19, 5.37, 20.54], [-7.33, 2.59, 20.44], [-5.01, 3.98, 21.46], [-9.59, 1.35, 21.27], [-6.97, 1.56, 22.83], [-7.51, 4.15, 22.85], [-6.08, 5.43, 22.56], [-8.6, 2.58, 22.6], [-4.93, 2.73, 23.97], [-9.18, 0.71, 23.52], [-8.24, 2.44, 36.7], [-8.21, 4.23, 35.65], [-0.13, 1.55, 35.68], [-6.69, 1.53, 35.69], [-6.61, 5.2, 34.38], [-5.04, 0.64, 33.12], [-8.22, 0.59, 33.11], [-6.56, 3.4, 33.09], [-0.15, 5.2, 31.81], [-0.11, 1.5, 30.48], [-6.6, 1.55, 30.49], [-8.25, 4.26, 30.51], [-8.21, 2.44, 29.17], [-6.67, 3.42, 27.86], [-0.14, 3.41, 27.88], [-8.1, 0.67, 27.79], [-6.54, 5.28, 26.54], [-6.44, 1.52, 25.07], [-8.09, 4.36, 25.03], [-5.0, 4.25, 25.41], [-3.41, 5.2, 36.7], [-3.37, 1.47, 35.65], [-4.97, 4.31, 35.68], [-1.85, 4.28, 35.69], [-1.77, 2.44, 34.38], [-0.21, 3.39, 33.12], [-3.38, 3.34, 33.11], [-1.73, 0.64, 33.09], [-4.98, 2.45, 31.81], [-4.95, 4.26, 30.48], [-1.76, 4.31, 30.49], [-3.42, 1.5, 30.51], [-3.38, 5.18, 29.18], [-1.82, 0.63, 27.89], [-4.95, 0.66, 27.9], [-3.29, 3.37, 27.84], [-1.72, 2.41, 26.56], [-1.75, 4.13, 25.13], [-3.27, 1.52, 25.07], [-0.12, 1.44, 25.38]], "largest_force_eV_per_A": 0.079}, "notes_on_the_results": {"warnings": ["The Fermi level has reached r²SCAN's own conduction band, whose carriers hold it back, so the barriers are less sure. The edges are read just behind the relaxed atoms.", "The joined cell has rearranged, moving an atom of Ta in Ta₂O₅ by 1.4 Å, and another search could end elsewhere.", "The crystals have begun to react or mix, and the values include that. These atoms have lost at least half of their shortest bonds to their own crystal, and are bonded to the other: 3 O of Ta₂O₅ (from Ta to Zr)."]}, "run_times": ["structure search with the learned potential PET-MAD and D3 (124 atoms): 339 s on 16 vCPUs (AMD EPYC).", "r²SCAN+rVV10 potentials and edges of a bulk crystal in our DFT code (14 atoms): 9 s on 16 vCPUs (Intel Xeon).", "HSE06 band edges of a bulk crystal in our DFT code (14 atoms): 10 s on 16 vCPUs (AMD EPYC).", "r²SCAN+rVV10 relaxation of a slab in our DFT code, 5 runs (40 to 124 atoms): 54 to 466 s each on 16 vCPUs (AMD EPYC).", "r²SCAN+rVV10 single point of a slab in our DFT code, 5 runs (40 to 124 atoms): 55 to 339 s each on 16 vCPUs (AMD EPYC, Intel Xeon)."]}